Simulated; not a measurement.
{"series": "Local modes of v_O–H_i in bixbyite Sc₂O₃, by charge", "what_changes": "the charge", "about": "These values are gathered from the members' own records, and the series may have further members that aren't given here. A pair of members is compared in the methods that have both. The methods disagree on it if two put it in opposite orders, each by more than any stated margin, and it's otherwise too close to tell if one is within that margin. Signs are counted likewise. A percentage is null where the mean size is within the margin. Agreement between methods doesn't show that they're right.", "quantities": [{"quantity": "the harmonic wavenumber of the highest local vibrational mode of the defect's light atoms and their neighbours, in cm⁻¹", "methods_and_checks": ["Plane-wave PAW DFT in VASP, by finite displacements, in cells of 64 to 224 sites. Each method relaxes the defect itself, on one fixed lattice. A mode counts as local only outside the host's phonon bands, so a defect with none may still vibrate faster than one whose mode lies in a gap between them. Another method's value is for the mode that is highest in r²SCAN, though it may not be that method's own highest. It's r²SCAN's value times their ratio, which may be from a smaller cell or fewer k-points. A small v is a vacancy. For modes of H, r²SCAN passed a check against 43 measured lines, mostly stretches, in Si, Ge, III–V and II–VI compounds and oxides. Taking the anharmonic fundamental where one is given, it was 3.3% off on average and 12% at worst, and its changes between defects in one host were 15% off, with the right sign in all 61 that were over 3%. Ten of those stretches have only a harmonic value, which was 5% too high on average. With the same anharmonic shifts, HSE06 was about 4% off (mostly too high), PBEsol 6% (mostly too low) and RPBE 3%."], "members": [{"member": "-1", "note": "In r²SCAN it lies 116% above the host's phonon bands. The light atom with the largest share is H (99%), which is nearest to Sc at 1.98 Å and Sc at 2.01 Å.", "r²SCAN": 1517.0, "HSE06": 1502.0, "PBEsol": 1403.0, "RPBE": 1510.0}, {"member": "0", "note": "In r²SCAN it lies 84% above the host's phonon bands. The light atom with the largest share is H (99%), which is nearest to Sc at 2.09 Å and Sc at 2.12 Å. The H is substitutional.", "r²SCAN": 1293.0, "HSE06": 1327.0, "PBEsol": 1194.0, "RPBE": 1274.0}, {"member": "+1", "note": "In r²SCAN it lies 64% above the host's phonon bands. The light atom with the largest share is H (98%), which is nearest to Sc at 2.17 Å and Sc at 2.22 Å. The H is substitutional.", "r²SCAN": 1151.0, "HSE06": 1158.0, "PBEsol": 1097.0, "RPBE": 1147.0}], "agreement": {"margin": 10.0, "all methods": {"on_each_member's_sign": {"agree": 3, "disagree": 0}, "on_each_pair's_order": {"agree": 3, "disagree": 0}}, "HSE06 against r²SCAN": {"on_each_member's_sign": {"agree": 3, "disagree": 0}, "on_each_pair's_order": {"agree": 3, "disagree": 0}, "mean_difference": 8.67, "mean_absolute_difference_as_percent_of_the_mean_size": 1.4, "mean_absolute_difference_in_changes_between_members_as_percent_of_their_mean_size": 13.4}, "PBEsol against r²SCAN": {"on_each_member's_sign": {"agree": 3, "disagree": 0}, "on_each_pair's_order": {"agree": 3, "disagree": 0}, "mean_difference": -89.0, "mean_absolute_difference_as_percent_of_the_mean_size": 6.7, "mean_absolute_difference_in_changes_between_members_as_percent_of_their_mean_size": 16.4}, "RPBE against r²SCAN": {"on_each_member's_sign": {"agree": 3, "disagree": 0}, "on_each_pair's_order": {"agree": 3, "disagree": 0}, "mean_difference": -10.0, "mean_absolute_difference_as_percent_of_the_mean_size": 0.8, "mean_absolute_difference_in_changes_between_members_as_percent_of_their_mean_size": 4.1}}}]}